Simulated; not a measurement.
{"material": "amorphous Si₃₉Y₃₄Al₂₇ oxynitride with 39% N", "family": "silicate, aluminate and oxynitride glasses", "design": {"Al": 27, "Mg": 0, "Sr": 0, "La": 0, "Y": 34, "Sc": 0, "Ta": 0, "Ti": 0, "nitrogen": 39}, "nominal_atomic_percent": {"Si": 16.13, "Y": 14.06, "Al": 11.16, "O": 35.78, "N": 22.87}, "method": "One small cell of this glass, which a learned potential quenched from the melt. r²SCAN in the DFT code relaxed the atoms without spin, in a cell whose volume the potential had set, and HSE06 was run on the result. A gap lies between a cell's highest filled and lowest empty levels at Γ, so tail and defect states count. The formation energy is from the elements' crystals and O₂ and N₂ molecules, with no correction. The quench is many orders of magnitude faster than any real melt's, and the glass has no hydrogen or pores, so a deposited film may be denser or lighter. This composition may crystallise, unmix or lose nitrogen when it is really melted.", "check_against_measurements": "None of these values has been checked against measurements.", "atoms_in_the_cell": {"Al": 9, "N": 19, "O": 29, "Si": 13, "Y": 12}, "shows_crystalline_order": false, "formation_energy_ev_per_atom": -2.506, "r2scan_gap_ev": 3.718, "hse06_gap_ev": 4.576, "relaxation": {"converged": true, "steps": 7, "energy_change_ev": -0.104, "largest_force_left_ev_per_angstrom": 0.054}, "structure_from_the_learned_potential": {"cubic_cell_side_angstrom": 10.128, "positions_angstrom": {"Al": [[10.116, 10.091, 1.269], [9.627, 8.332, 9.1], [1.397, 0.328, 3.891], [7.6, 1.704, 0.792], [5.154, 7.268, 2.247], [4.497, 4.678, 3.335], [9.805, 5.12, 3.617], [4.598, 1.31, 0.188], [5.797, 2.081, 3.217]], "N": [[8.765, 6.573, 9.586], [3.881, 5.69, 9.359], [2.258, 0.582, 8.319], [8.427, 7.517, 2.194], [0.653, 6.608, 3.226], [7.976, 8.356, 7.997], [6.378, 6.007, 8.155], [1.346, 10.119, 5.656], [2.685, 4.595, 3.779], [5.342, 8.927, 2.931], [7.335, 5.043, 1.13], [0.506, 8.411, 0.612], [4.099, 9.651, 0.432], [7.225, 2.597, 2.294], [0.08, 9.462, 3.051], [3.307, 6.71, 1.995], [2.613, 2.642, 6.176], [8.679, 5.97, 6.572], [4.444, 1.549, 2.063]], "O": [[0.871, 2.8, 9.035], [1.896, 4.671, 0.623], [8.055, 4.829, 3.892], [3.916, 0.285, 6.298], [6.305, 1.099, 9.83], [1.206, 1.164, 0.788], [1.503, 2.188, 3.702], [9.714, 0.348, 9.047], [8.55, 9.174, 5.416], [6.189, 7.371, 0.717], [0.484, 4.388, 5.112], [4.275, 5.465, 6.708], [2.644, 7.291, 4.76], [4.367, 7.97, 8.03], [0.741, 4.983, 7.777], [6.297, 7.934, 5.79], [9.629, 4.07, 2.16], [0.796, 8.054, 7.919], [6.299, 3.069, 7.587], [8.247, 2.884, 9.772], [6.237, 0.91, 4.439], [5.42, 6.144, 3.65], [6.652, 0.215, 7.091], [9.06, 3.217, 6.765], [4.342, 4.348, 1.563], [2.916, 9.814, 3.218], [8.384, 0.268, 1.308], [3.985, 2.756, 9.58], [5.328, 3.463, 4.31]], "Si": [[7.727, 6.662, 0.917], [4.708, 6.343, 8.018], [1.916, 3.395, 4.803], [7.368, 8.971, 6.509], [1.011, 1.216, 9.218], [2.384, 0.874, 6.627], [10.101, 7.887, 2.237], [7.956, 6.608, 8.037], [4.187, 9.939, 2.163], [3.329, 5.478, 0.799], [2.34, 6.346, 3.453], [7.912, 4.103, 2.376], [9.758, 4.646, 6.642]], "Y": [[9.835, 4.479, 9.988], [5.981, 4.108, 9.565], [2.505, 8.574, 9.297], [5.249, 1.966, 6.108], [0.446, 8.119, 5.775], [6.487, 5.551, 5.6], [2.668, 3.945, 8.155], [2.477, 2.803, 1.746], [5.964, 8.986, 9.251], [8.11, 1.766, 7.912], [7.679, 9.486, 3.325], [4.289, 8.715, 5.0]]}}, "structure_relaxed_by_dft": {"cubic_cell_side_angstrom": 10.128, "positions_angstrom": {"Al": [[10.109, 10.083, 1.264], [9.636, 8.323, 9.087], [1.394, 0.313, 3.894], [7.608, 1.703, 0.766], [5.168, 7.277, 2.262], [4.489, 4.685, 3.348], [9.811, 5.105, 3.614], [4.593, 1.301, 0.198], [5.793, 2.102, 3.206]], "N": [[8.776, 6.581, 9.592], [3.907, 5.658, 9.369], [2.224, 0.609, 8.333], [8.419, 7.541, 2.187], [0.651, 6.584, 3.172], [7.977, 8.341, 7.994], [6.373, 5.999, 8.148], [1.365, 10.114, 5.66], [2.673, 4.586, 3.767], [5.349, 8.938, 2.938], [7.362, 5.047, 1.116], [0.502, 8.417, 0.602], [4.109, 9.639, 0.449], [7.213, 2.598, 2.264], [0.086, 9.456, 3.04], [3.327, 6.706, 2.007], [2.608, 2.637, 6.182], [8.648, 5.913, 6.604], [4.439, 1.545, 2.069]], "O": [[0.842, 2.835, 9.045], [1.904, 4.682, 0.635], [8.06, 4.817, 3.888], [3.916, 0.283, 6.327], [6.302, 1.104, 9.81], [1.198, 1.164, 0.782], [1.506, 2.177, 3.713], [9.694, 0.385, 9.039], [8.534, 9.156, 5.419], [6.195, 7.375, 0.725], [0.493, 4.396, 5.113], [4.257, 5.49, 6.725], [2.622, 7.283, 4.741], [4.36, 7.966, 8.072], [0.764, 5.007, 7.757], [6.269, 7.928, 5.81], [9.634, 4.048, 2.168], [0.803, 8.075, 7.903], [6.338, 3.119, 7.51], [8.224, 2.903, 9.742], [6.244, 0.926, 4.422], [5.421, 6.14, 3.656], [6.648, 0.205, 7.072], [9.157, 3.165, 6.761], [4.342, 4.34, 1.576], [2.928, 9.832, 3.238], [8.378, 0.268, 1.298], [3.994, 2.742, 9.562], [5.32, 3.469, 4.311]], "Si": [[7.733, 6.675, 0.916], [4.707, 6.347, 8.036], [1.916, 3.389, 4.808], [7.355, 8.95, 6.514], [0.971, 1.249, 9.219], [2.389, 0.874, 6.646], [10.092, 7.882, 2.225], [7.954, 6.6, 8.054], [4.186, 9.939, 2.177], [3.341, 5.477, 0.807], [2.33, 6.345, 3.434], [7.918, 4.094, 2.371], [9.772, 4.63, 6.652]], "Y": [[9.818, 4.504, 10.02], [5.995, 4.09, 9.551], [2.49, 8.61, 9.288], [5.251, 1.946, 6.089], [0.464, 8.153, 5.773], [6.473, 5.48, 5.66], [2.655, 3.957, 8.158], [2.476, 2.811, 1.761], [5.956, 8.989, 9.275], [8.113, 1.771, 7.87], [7.691, 9.502, 3.341], [4.278, 8.709, 4.999]]}}, "run_times": ["a learned potential's quench at 7 K/ps in LAMMPS, 4 melts to a run, 4 runs (399 atoms): 3,060 to 6,453 s each on 4 vCPUs (AMD EPYC).", "a learned potential's quench of 6 small cells in LAMMPS (80 atoms): 383 s on 4 vCPUs (AMD EPYC).", "r²SCAN relaxation, 6 runs (80 to 82 atoms): 34 to 59 s each on 16 vCPUs (Intel Xeon).", "r²SCAN single point, 6 runs (80 to 82 atoms): 6 to 14 s each on 16 vCPUs (AMD EPYC, Intel Xeon).", "HSE06 single point, 6 runs (80 to 82 atoms): 20 to 33 s each on 16 vCPUs (Intel Xeon)."]}